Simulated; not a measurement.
{"formula": "Y2Pt4P3", "space_group": "I-4m2", "property": "electric field gradients and quadrupole couplings", "method": {"name": "r²SCAN", "program": "dft", "known_error": "In our tests on 74 crystals, 83 quadrupole couplings of various elements lay typically 10% from the measured ones, and within 25% four times in five, though small ones can be far off."}, "notes": ["The gradients are for atoms at rest. Vzz is the tensor's principal value of largest size. A site's number counts its element's sites in the structure's order.", "Spin–orbit coupling is left out, which can move the gradients at and beside Pt. In our tests it moved some heavy elements' by next to nothing, and Bi's in Bi₂Se₃ by over half."], "caution": "Some of these results are doubtful; see the notes after them.", "structure": {"cell": {"a": 4.107, "c": 18.884}, "sites": [["Y", "4e", 0, 0, 0.1279], ["Pt", "4e", 0, 0, 0.3042], ["Pt", "4f", 0, 0.5, 0.4976], ["P", "2c", 0, 0.5, 0.25], ["P", "4e", 0, 0, 0.4254]], "relaxed_in": "r²SCAN", "starting_structure": "a guess, made by putting other elements into another crystal's structure, and relaxing or resizing it with learned potentials"}, "values": {"sites": {"Y": {"Vzz_1e21_V_per_m2": -1.48, "asymmetry": 0.89}, "Pt1": {"Vzz_1e21_V_per_m2": null}, "Pt2": {"Vzz_1e21_V_per_m2": null}, "P1": {"Vzz_1e21_V_per_m2": 2.73, "asymmetry": 0.0, "Vzz_axis": "along c"}, "P2": {"Vzz_1e21_V_per_m2": 1.51, "asymmetry": 0.97, "Vzz_axis": "along c (towards a neighbouring Pt)"}}}, "ground_state": {"method": "r²SCAN", "program": "dft", "energy_above_hull_meV_per_atom": 34, "magnetic_order": "none"}, "notes_on_the_results": {"notes": ["In 10²¹ V/m², Vzz comes out as +36.8 (asymmetry 0.72) at Pt1 and +4.65 (asymmetry 0.33) at Pt2. That isn't given as a value, since it's what is left of large parts that cancel, on which our codes have disagreed.", "By Löwdin's projections, P1's p orbital along the axis of Vzz holds 1.23 electrons, and the two across it 1.33 each on average; P2's p orbital along the axis of Vzz holds 1.17 electrons, and the two across it 1.28 each on average. These counts move charge from anions to cations, so they compare only between sites with like neighbours, and to about 0.03 electron. In our tests an imbalance of under 0.2 electron followed the gradient poorly.", "At Y, a coarser mesh of k-points may change the gradient by up to a quarter, or by 0.04 × 10²¹ V/m² where it is small.", "Where the asymmetry is near 1, Vzz's sign and axis say little."]}, "run_times": {"this_property": ["r²SCAN single point with electric field gradients (9 atoms, 2,352 k-points): 18 s on 16 vCPUs (AMD EPYC).", "r²SCAN single point with electric field gradients (9 atoms, 1,152 k-points): 41 s on 4 vCPUs (Intel Xeon).", "r²SCAN single point (9 atoms, 576 k-points): 32 s on 4 vCPUs (Intel Xeon).", "Together these used 9.7 vCPU-minutes."]}}